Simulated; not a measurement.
{"series": "Local modes of C_O in rutile SnO₂, by charge", "what_changes": "the charge", "about": "These values are gathered from the members' own records, and the series may have further members that aren't given here. A pair of members is compared in the methods that have both. The methods disagree on it if two put it in opposite orders, each by more than any stated margin, and it's otherwise too close to tell if one is within that margin. Signs are counted likewise. A percentage is null where the mean size is within the margin. Agreement between methods doesn't show that they're right.", "quantities": [{"quantity": "the harmonic wavenumber of the highest local vibrational mode of the defect's light atoms and their neighbours, in cm⁻¹", "methods_and_checks": ["Plane-wave PAW DFT in VASP, by finite displacements, in cells of 64 to 224 sites. Each method relaxes the defect itself, on one fixed lattice. A mode counts as local only outside the host's phonon bands, so a defect with none may still vibrate faster than one whose mode lies in a gap between them. Another method's value is for the mode that is highest in r²SCAN, though it may not be that method's own highest. It's r²SCAN's value times their ratio, which may be from a smaller cell or fewer k-points. A small v is a vacancy. For modes of heavier atoms, r²SCAN passed a check against 45 measured lines in semiconductors, with none in an oxide. It found no mode for one. Its harmonic values of the rest were 2.0% off on average and 9% at worst, and its changes between defects in one host were 8% off, with the right sign in 269 of the 270 that were over 3%. HSE06 was about 2% off, and PBEsol and RPBE 3 to 4% too low."], "members": [{"member": "-1", "note": "In r²SCAN it lies 17% above the host's phonon bands. The light atom with the largest share is C (90%), which is nearest to Sn at 2.06 Å and Sn at 2.08 Å.", "r²SCAN": 908.0, "HSE06": 907.0, "PBEsol": 881.0, "RPBE": 903.0}, {"member": "+2", "note": "In r²SCAN it lies 79% above the host's phonon bands. The light atom with the largest share is C (65%), which is nearest to O at 1.27 Å and O at 1.31 Å.", "r²SCAN": 1389.0, "HSE06": 1451.0, "PBEsol": 1376.0, "RPBE": 1362.0}], "agreement": {"margin": 10.0, "all methods": {"on_each_member's_sign": {"agree": 2, "disagree": 0}, "on_each_pair's_order": {"agree": 1, "disagree": 0}}, "HSE06 against r²SCAN": {"on_each_member's_sign": {"agree": 2, "disagree": 0}, "on_each_pair's_order": {"agree": 1, "disagree": 0}, "mean_difference": 30.5, "mean_absolute_difference_as_percent_of_the_mean_size": 2.7, "mean_absolute_difference_in_changes_between_members_as_percent_of_their_mean_size": 13.1}, "PBEsol against r²SCAN": {"on_each_member's_sign": {"agree": 2, "disagree": 0}, "on_each_pair's_order": {"agree": 1, "disagree": 0}, "mean_difference": -20.0, "mean_absolute_difference_as_percent_of_the_mean_size": 1.7, "mean_absolute_difference_in_changes_between_members_as_percent_of_their_mean_size": 2.9}, "RPBE against r²SCAN": {"on_each_member's_sign": {"agree": 2, "disagree": 0}, "on_each_pair's_order": {"agree": 1, "disagree": 0}, "mean_difference": -16.0, "mean_absolute_difference_as_percent_of_the_mean_size": 1.4, "mean_absolute_difference_in_changes_between_members_as_percent_of_their_mean_size": 4.6}}}]}